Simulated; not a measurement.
{"material": "amorphous Al₄₅Si₄₄Sc₁₁ oxynitride with 30% N", "family": "silicate, aluminate and oxynitride glasses", "design": {"Al": 45, "Mg": 0, "Sr": 0, "La": 0, "Y": 0, "Sc": 11, "Ta": 0, "Ti": 0, "nitrogen": 30}, "nominal_atomic_percent": {"Al": 18.03, "Si": 17.63, "Sc": 4.41, "O": 41.95, "N": 17.98}, "method": "One small cell of this glass, which a learned potential quenched from the melt. r²SCAN in the DFT code relaxed the atoms without spin, in a cell whose volume the potential had set, and HSE06 was run on the result. A gap lies between a cell's highest filled and lowest empty levels at Γ, so tail and defect states count. The formation energy is from the elements' crystals and O₂ and N₂ molecules, with no correction. The quench is many orders of magnitude faster than any real melt's, and the glass has no hydrogen or pores, so a deposited film may be denser or lighter. This composition may crystallise, unmix or lose nitrogen when it is really melted.", "check_against_measurements": "None of these values has been checked against measurements.", "atoms_in_the_cell": {"Al": 15, "N": 14, "O": 34, "Sc": 3, "Si": 14}, "shows_crystalline_order": false, "formation_energy_ev_per_atom": -2.466, "r2scan_gap_ev": 2.745, "hse06_gap_ev": 3.901, "relaxation": {"converged": true, "steps": 6, "energy_change_ev": -0.135, "largest_force_left_ev_per_angstrom": 0.046}, "structure_from_the_learned_potential": {"cubic_cell_side_angstrom": 9.86, "positions_angstrom": {"Al": [[4.01, 6.385, 6.408], [5.665, 8.849, 5.526], [2.428, 2.191, 8.545], [4.537, 2.015, 5.744], [8.729, 5.65, 7.009], [3.44, 2.89, 1.464], [1.002, 4.592, 2.336], [3.531, 9.587, 7.594], [0.496, 4.868, 9.032], [1.704, 8.202, 5.35], [3.66, 4.062, 4.189], [5.133, 0.121, 3.195], [8.852, 8.414, 6.131], [7.272, 3.427, 8.295], [8.156, 1.421, 3.008]], "N": [[3.727, 9.031, 9.358], [8.932, 7.201, 0.373], [7.041, 6.906, 3.039], [2.452, 1.611, 0.494], [8.025, 4.697, 5.612], [0.703, 3.213, 5.714], [4.06, 6.385, 8.257], [1.421, 8.837, 1.3], [2.121, 4.004, 8.266], [3.82, 4.456, 0.529], [4.515, 5.457, 3.149], [3.483, 1.566, 7.207], [1.62, 6.217, 9.64], [5.644, 6.204, 5.511]], "O": [[8.341, 2.197, 4.498], [2.997, 4.799, 5.787], [1.51, 9.555, 4.095], [9.149, 8.557, 3.019], [6.127, 4.327, 7.396], [3.208, 2.296, 4.618], [6.285, 2.733, 9.522], [5.335, 3.52, 5.111], [7.429, 8.672, 5.106], [0.601, 1.556, 8.468], [2.453, 3.73, 2.761], [5.318, 0.654, 4.916], [0.627, 6.305, 2.197], [8.58, 9.571, 8.866], [6.968, 0.019, 2.864], [5.102, 2.444, 2.075], [9.454, 4.307, 3.364], [2.049, 9.335, 6.663], [4.914, 8.679, 7.012], [6.416, 7.983, 9.178], [0.147, 7.467, 5.364], [8.319, 7.362, 7.5], [7.817, 2.461, 1.673], [8.609, 4.642, 8.548], [9.408, 0.188, 6.404], [0.608, 5.544, 7.108], [3.101, 7.292, 5.285], [0.375, 3.911, 0.773], [8.005, 2.023, 7.637], [9.832, 1.019, 2.432], [6.436, 4.715, 1.395], [3.826, 0.045, 2.134], [4.819, 6.932, 0.906], [5.12, 8.272, 3.907]], "Sc": [[0.293, 1.925, 0.641], [8.329, 5.82, 1.955], [1.724, 1.308, 5.593]], "Si": [[1.615, 4.347, 6.591], [4.779, 7.639, 9.26], [7.613, 8.412, 3.449], [2.918, 9.748, 0.811], [9.103, 3.591, 4.838], [5.523, 6.625, 3.857], [4.839, 5.424, 1.488], [3.027, 5.349, 9.153], [6.368, 3.036, 1.207], [0.772, 7.24, 0.803], [9.085, 0.887, 7.805], [8.026, 8.006, 9.055], [0.651, 9.39, 2.729], [6.323, 4.669, 5.841]]}}, "structure_relaxed_by_dft": {"cubic_cell_side_angstrom": 9.86, "positions_angstrom": {"Al": [[4.003, 6.364, 6.398], [5.66, 8.832, 5.545], [2.456, 2.205, 8.528], [4.548, 2.033, 5.744], [8.767, 5.678, 6.986], [3.434, 2.917, 1.449], [0.978, 4.569, 2.347], [3.534, 9.589, 7.578], [0.503, 4.843, 9.014], [1.716, 8.182, 5.357], [3.668, 4.057, 4.173], [5.128, 0.107, 3.214], [8.877, 8.445, 6.139], [7.252, 3.459, 8.312], [8.148, 1.438, 3.013]], "N": [[3.707, 9.022, 9.34], [8.907, 7.226, 0.391], [7.044, 6.897, 3.072], [2.482, 1.6, 0.486], [8.036, 4.677, 5.635], [0.706, 3.192, 5.73], [4.049, 6.38, 8.238], [1.424, 8.823, 1.307], [2.125, 4.006, 8.257], [3.83, 4.462, 0.512], [4.524, 5.452, 3.132], [3.49, 1.562, 7.19], [1.605, 6.211, 9.629], [5.65, 6.214, 5.519]], "O": [[8.323, 2.18, 4.523], [3.005, 4.773, 5.781], [1.518, 9.537, 4.091], [9.154, 8.557, 3.058], [6.102, 4.351, 7.409], [3.232, 2.292, 4.599], [6.256, 2.744, 9.526], [5.356, 3.529, 5.106], [7.429, 8.672, 5.126], [0.592, 1.554, 8.503], [2.455, 3.746, 2.753], [5.307, 0.641, 4.931], [0.572, 6.278, 2.179], [8.558, 9.604, 8.887], [6.972, 0.018, 2.868], [5.082, 2.489, 2.079], [9.443, 4.263, 3.369], [2.071, 9.346, 6.628], [4.92, 8.671, 7.036], [6.409, 7.976, 9.158], [0.149, 7.469, 5.382], [8.341, 7.388, 7.505], [7.78, 2.482, 1.701], [8.619, 4.665, 8.536], [9.417, 0.204, 6.435], [0.639, 5.546, 7.092], [3.104, 7.265, 5.266], [0.41, 3.859, 0.759], [8.005, 2.059, 7.651], [9.824, 1.013, 2.433], [6.437, 4.744, 1.373], [3.841, 0.018, 2.129], [4.798, 6.951, 0.884], [5.128, 8.269, 3.918]], "Sc": [[0.344, 1.895, 0.642], [8.287, 5.823, 1.937], [1.758, 1.297, 5.565]], "Si": [[1.623, 4.335, 6.581], [4.769, 7.639, 9.218], [7.612, 8.414, 3.468], [2.935, 9.722, 0.807], [9.103, 3.57, 4.863], [5.504, 6.616, 3.865], [4.828, 5.445, 1.466], [3.024, 5.343, 9.137], [6.349, 3.058, 1.2], [0.753, 7.224, 0.795], [9.07, 0.917, 7.826], [8.016, 8.035, 9.06], [0.647, 9.386, 2.737], [6.332, 4.676, 5.857]]}}, "run_times": ["a learned potential's quench at 7 K/ps in LAMMPS, 4 melts to a run, 4 runs (399 to 402 atoms): 4,499 to 4,594 s each on 4 vCPUs (AMD EPYC).", "a learned potential's quench of 6 small cells in LAMMPS (80 atoms): 318 s on 4 vCPUs (AMD EPYC).", "r²SCAN relaxation, 6 runs (80 to 82 atoms): 16 to 58 s each on 16 vCPUs (AMD EPYC, Intel Xeon).", "r²SCAN single point, 6 runs (80 to 82 atoms): 9 to 18 s each on 16 vCPUs (AMD EPYC, Intel Xeon).", "HSE06 single point, 6 runs (80 to 82 atoms): 13 to 27 s each on 16 vCPUs (AMD EPYC, Intel Xeon)."]}